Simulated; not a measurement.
{"property": "nucleation of a metal on a surface: a small cluster, flat against heaped", "metal": "Ru", "atoms": 4, "substrate": "bare rutile TiO₂(110)", "series": ["Ru clusters on bare rutile TiO₂(110), by the number of atoms", "Clusters of 4 atoms on bare rutile TiO₂(110), by the metal", "Clusters of 4 Ru atoms, by the substrate"], "slab": "The slab was cut from the bulk crystal, with 3 trilayers, of which the lowest is held. Its back has split water, which stands in for the crystal below. Its cell has 126 atoms. Binding on this face swings with the number of layers. The slab's highest filled level lies in its lower half, about 0.3 eV inside the upper half's gap.", "method": "Plane-wave PAW DFT, with a dipole correction, a 2×2 k-mesh and 0.03 eV of Gaussian smearing, from which the energies are extrapolated to none. r²SCAN+rVV10 (cutoff 570 eV) chose the structures. PBEsol (510 eV) and rev-vdW-DF2 (510 eV) relaxed those again wherever they give a value, with no wider search. All are on r²SCAN+rVV10's lattice. HSE06+D3(BJ) (510 eV) gives single points on r²SCAN+rVV10's structures. In the DFT code each final energy had a search for lower electronic states with collinear spins, which doesn't try every magnetic order. There is no spin–orbit, zero-point or thermal term, and no vibrations were calculated. The free atom is in each method's lowest state, which needn't be the real atom's.", "search": "The learned potentials PET-MAD-S v1.6.0 and PET-OMat-S v1.0.0 (with D3) and a third one relaxed 450 random, grown and altered starts, and any that split or came within 4.3 Å of its periodic image was dropped. r²SCAN+rVV10 at 450 eV on a 1×1 k-mesh shifted off Γ began to relax 17 of their low structures, and went on with 7, of which 3 had the full settings. A potential also chose some of the relaxations' steps, but every structure here ends on DFT's own forces (at most 0.06 eV/Å, or 0.08 in the other relaxed methods). The lone adatom was relaxed from a structure that another search had found.", "definitions": "A cluster is heaped if an atom sits on top of others, or stands over 1.2 Å above one and clearly further from the slab, so an upright one counts. Any other is called flat, and can be tilted, puckered or even three-dimensional. Either may be a saddle. One under which a bond of the slab has parted counts apart, as reacted. Reactions, alloying and defects weren't searched for. But for their difference, the energies are of the lower of flat and heaped, and a positive binding is a gain.", "known_errors": "This method missed our own marks against measurements. In r²SCAN+rVV10, dimers' binding on metals had a median error of 47% (0.09 eV; always guessing the measured median gives 34%), too strong in 6 of 14, with the right sign in 10 of 11 changes over 0.1 eV. Lone atoms' binding, nearly all on metals, had a median error of 26% (0.53 eV; always guessing the measured median gives 15%), too strong in 21 of 26, with the right sign in 48 of 62 changes over 0.1 eV. Whether the flat cluster of six is the lower gave the observed wetting in 50 of 59 pairs, and wrongly said 'wets' in 9 and 'does not wet' in 0, while guessing that metals alone are wetted gets 50. No nitride, silica or passivated face was among these. A search of twice the effort from another seed, on 25 random pairs of this sort, ended over 0.1 eV lower for 8 of 129 structures and as much higher for 1 (by at most 1.2 eV, or 11% of that one's binding against free atoms). It found 6 forms that the first hadn't, and missed 3. With a denser mesh (and a metal one layer thicker) or a wider sheet, the binding per atom of 12 clusters of four against free atoms moved by at most 0.09 eV (2%). Heaped less flat moved by at most 0.11 eV (10% of its mean size), but for one case whose new search missed the lowest heap, by 2.0 eV.", "doubts": ["Some of these results are doubtful; see the notes after them."], "energies_eV": {"heaped less flat, for the whole cluster (positive if flat is lower)": {"r²SCAN+rVV10": -0.06, "PBEsol": -0.32, "rev-vdW-DF2": -0.04, "HSE06+D3(BJ)": 0.25}, "binding per atom, against lone adatoms": {"r²SCAN+rVV10": 1.48, "PBEsol": 1.51, "rev-vdW-DF2": 1.45, "HSE06+D3(BJ)": 1.2}, "binding of the last atom, against a lone adatom": {"r²SCAN+rVV10": 2.1, "PBEsol": 2.69, "rev-vdW-DF2": 2.44}, "energy per atom over the bulk metal": {"r²SCAN+rVV10": 2.62, "PBEsol": 2.74, "rev-vdW-DF2": 2.63}, "binding per atom, against free atoms": {"r²SCAN+rVV10": 4.05, "PBEsol": 5.03, "rev-vdW-DF2": 4.53, "HSE06+D3(BJ)": 3.5}, "binding against two clusters, of 2 and 2 atoms": {"r²SCAN+rVV10": 1.97, "PBEsol": 1.95, "rev-vdW-DF2": 1.93, "HSE06+D3(BJ)": 2.11}}, "agreement_on_the_sign": {"heaped less flat, for the whole cluster (positive if flat is lower)": "the methods disagree", "binding per atom, against lone adatoms": "all 4 methods agree"}, "structures_in_r²SCAN+rVV10": {"surface_cell_ang": [[10.97, 0.0], [3.31, 10.46]], "flat": {"shape": "planar", "raised_atoms": 0, "distances_between_neighbours_ang": [2.28, 2.29, 2.32, 2.32, 3.26, 3.26], "each_atom's_nearest_in_the_slab_ang": ["O 2.20", "O 2.20", "O 2.14", "O 2.14"], "heights_over_the_clean_slab's_highest_atom_but_H_ang": [1.02, 1.02, 1.16, 1.16], "largest_move_of_a_slab_atom_but_H_ang": 0.46, "bader_charge_e": 0.98, "atoms'_Hirshfeld_moments_muB": [1.2, 1.2, -1.2, -1.2], "moment_of_the_cell_muB": 0.0, "highest_filled_and_lowest_empty_level_on_the_mesh_from_the_vacuum_eV": [-5.02, -4.4], "binding_within_the_cluster_lifted_off_and_frozen_eV": 10.29, "binding_of_that_frozen_cluster_to_the_slab_eV": 5.84, "distance_to_its_periodic_image_ang": 7.8, "atoms_from_its_middle_ang": ["Ru -0.24 -1.61 -0.07", "Ru 1.61 -0.26 -0.07", "Ru 0.24 1.61 0.07", "Ru -1.61 0.26 0.07"], "nearest_slab_atoms_ang": ["O -0.55 3.22 -1.09", "O -2.91 1.50 -1.09", "O 0.64 -3.35 -1.09", "O 3.00 -1.63 -1.09", "Ti 1.20 0.86 -2.32", "Ti -1.18 -0.88 -2.32", "O 0.79 -1.08 -2.67", "O 3.22 0.75 -2.23", "O -1.68 -2.84 -2.24", "O -0.71 0.97 -2.62", "O -3.15 -0.86 -2.27", "O 1.77 2.75 -2.27", "Ti 1.90 -2.59 -2.37", "Ti -1.87 2.56 -2.35"]}, "heaped": {"shape": "three-dimensional", "raised_atoms": 1, "distances_between_neighbours_ang": [2.35, 2.41, 2.42, 2.45, 2.65, 2.66], "each_atom's_nearest_in_the_slab_ang": ["Ti 3.99", "O 2.04, O 2.13", "O 2.16, O 2.29, Ti 2.42", "O 2.08, O 2.32"], "heights_over_the_clean_slab's_highest_atom_but_H_ang": [2.51, 0.64, 0.84, 0.48], "largest_move_of_a_slab_atom_but_H_ang": 0.48, "bader_charge_e": 1.02, "atoms'_Hirshfeld_moments_muB": [1.8, -0.7, 0.5, 0.4], "moment_of_the_cell_muB": 2.0, "highest_filled_and_lowest_empty_level_on_the_mesh_from_the_vacuum_eV": [-4.61, -4.17], "binding_within_the_cluster_lifted_off_and_frozen_eV": 10.06, "binding_of_that_frozen_cluster_to_the_slab_eV": 6.13, "distance_to_its_periodic_image_ang": 8.6, "atoms_from_its_middle_ang": ["Ru 0.17 -0.09 1.39", "Ru 0.34 1.43 -0.47", "Ru -1.48 -0.20 -0.28", "Ru 0.98 -1.14 -0.64"], "nearest_slab_atoms_ang": ["O -0.17 3.29 -1.11", "O 1.30 -1.23 -2.69", "O -0.17 0.99 -2.50", "O -2.56 1.48 -1.10", "O -2.69 -0.94 -2.08", "O 1.13 -3.39 -1.15", "Ti -0.67 -1.06 -2.39", "Ti 1.77 0.67 -2.37", "O 3.42 -1.76 -1.15", "Ti -1.47 2.49 -2.32", "O 2.21 2.65 -2.24", "Ti 2.47 -2.82 -2.39", "Ti -3.90 0.73 -2.22", "O -1.22 -2.93 -2.37"]}}, "states_in_HSE06+D3(BJ)": {"flat": {"moment_of_the_cell_muB": 0.0, "highest_filled_and_lowest_empty_level_on_the_mesh_from_the_vacuum_eV": [-5.36, -3.92]}, "heaped": {"moment_of_the_cell_muB": 2.0, "highest_filled_and_lowest_empty_level_on_the_mesh_from_the_vacuum_eV": [-4.94, -3.81]}, "clean slab": {"band_edges_from_the_vacuum_on_a_2x2_mesh_through_Gamma_eV": [-8.27, -4.88]}, "D3's_part_of_heaped_less_flat_which_can_jump_with_coordination_eV": 0.51}, "lone_adatom": {"binding_against_the_free_atom_eV": {"r²SCAN+rVV10": 2.57, "PBEsol": 3.53, "rev-vdW-DF2": 3.08, "HSE06+D3(BJ)": 2.3}, "in_r²SCAN+rVV10": {"each_atom's_nearest_in_the_slab_ang": ["O 1.98, O 2.01, Ti 2.18"], "heights_over_the_clean_slab's_highest_atom_but_H_ang": [0.38], "largest_move_of_a_slab_atom_but_H_ang": 0.37, "bader_charge_e": 0.52, "atoms'_Hirshfeld_moments_muB": [0.0], "moment_of_the_cell_muB": 0.0, "highest_filled_and_lowest_empty_level_on_the_mesh_from_the_vacuum_eV": [-5.77, -4.65]}}, "free_atom's_unpaired_electrons": {"r²SCAN+rVV10": 4.0, "PBEsol": 4.0, "rev-vdW-DF2": 4.0, "HSE06+D3(BJ)": 4.0}, "bulk_metal_cohesive_energy_eV": {"r²SCAN+rVV10": 6.67, "PBEsol": 7.77, "rev-vdW-DF2": 7.16}, "clean_slab_in_r²SCAN+rVV10": {"band_edges_from_the_vacuum_on_a_2x2_mesh_through_Gamma_eV": [-7.53, -5.3]}, "other_runs": "Those of the lone adatom, the clean slab and the other references are in this pair's record of two atoms, and each smaller cluster's in its own.", "notes_on_the_results": {"doubts": ["The lone adatom is only metastable. A separate search found one that stretches or opens a bond of the surface, and is more strongly bound by 0.32 eV in r²SCAN+rVV10 (11% of its binding)."]}, "run_times": ["relaxations with a learned potential, and not DFT, 5 runs (130 atoms): 1 to 26 s each on one shared H100.", "search for a cluster's structures on the learned potential PET-MAD-S v1.6.0 (130 atoms): 1,540 s on 8 vCPUs (AMD EPYC).", "search for a cluster's structures on the learned potential PET-OMat-S v1.0.0 (130 atoms): 1,116 s on 8 vCPUs (AMD EPYC).", "r²SCAN+rVV10 points of a first look at a cluster, in the DFT code, 7 runs (130 atoms): 381 to 913 s each on 8 vCPUs (AMD EPYC, Intel Xeon).", "r²SCAN+rVV10 points of a first look at a cluster (first steps chosen on PET-OMat-S v1.0.0, corrected to them), in the DFT code, 4 runs (130 atoms): 619 to 1,548 s each on 8 vCPUs (AMD EPYC, Intel Xeon).", "r²SCAN+rVV10 points of a first look at a cluster (first steps chosen on PET-MAD-S v1.6.0, corrected to them), in the DFT code, 6 runs (130 atoms): 456 to 1,442 s each on 8 vCPUs (AMD EPYC, Intel Xeon).", "r²SCAN+rVV10 points that relax a cluster (first steps chosen on PET-MAD-S v1.6.0, corrected to them), in the DFT code, 4 runs (130 atoms): 303 to 945 s each on 8 vCPUs (AMD EPYC, Intel Xeon).", "r²SCAN+rVV10 points that relax a cluster, in the DFT code (130 atoms): 231 s on 8 vCPUs (AMD EPYC).", "r²SCAN+rVV10 points that relax a cluster (first steps chosen on PET-OMat-S v1.0.0, corrected to them), in the DFT code, 2 runs (130 atoms): 511 to 839 s each on 8 vCPUs (AMD EPYC).", "r²SCAN+rVV10 points that relax a cluster, with the search for lower states, in the DFT code (130 atoms): 1,546 s on 16 vCPUs (AMD EPYC).", "r²SCAN+rVV10 points that relax a cluster, with the search for lower states (first steps chosen on PET-MAD-S v1.6.0, corrected to them), in the DFT code (130 atoms): 2,088 s on 16 vCPUs (Intel Xeon).", "r²SCAN+rVV10 points that relax a cluster, with the search for lower states (first steps chosen on PET-OMat-S v1.0.0, corrected to them), in the DFT code (130 atoms): 1,844 s on 16 vCPUs (Intel Xeon).", "PBEsol points that relax a cluster, with the search for lower states, in the DFT code (130 atoms): 1,049 s on 16 vCPUs (AMD EPYC).", "rev-vdW-DF2 points that relax a cluster, with the search for lower states, in the DFT code (130 atoms): 1,244 s on 16 vCPUs (AMD EPYC).", "HSE06+D3(BJ) single point of a cluster on its slab, with the search for lower states, in the DFT code, 2 runs (130 atoms): 184 to 262 s each on one H200.", "r²SCAN+rVV10 single points of a cluster lifted off its slab, with the search for lower states, in the DFT code, 2 runs (4 atoms): 267 to 514 s each on 8 vCPUs (Intel Xeon).", "PBEsol points that relax a cluster, with the search for lower states (first steps chosen on PET-OMat-S v1.0.0, corrected to them), in the DFT code (130 atoms): 364 s on 16 vCPUs (AMD EPYC).", "rev-vdW-DF2 points that relax a cluster, with the search for lower states (first steps chosen on PET-OMat-S v1.0.0, corrected to them), in the DFT code (130 atoms): 342 s on 16 vCPUs (AMD EPYC)."]}